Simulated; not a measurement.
{"formula": "Sr3LaRhO6", "space_group": "R-3c", "property": "surface energy and band edges", "of": {"face": "(0 2 -2 1)", "terminations": ["O, with SrLaO (out of SrLaO2) at 0.67 Å and O at 1.06 Å beneath it as cut", "O (out of SrLaO2), with O at 0.43 Å and Sr2Rh at 1.06 Å beneath it as cut"]}, "method": {"name": "r²SCAN on a slab", "program": "dft"}, "notes": ["The cut isn't flat, but goes round some atoms.", "The cut breaks 24.5 Sr–O (2.60 to 2.75 Å), 2.5 La–O (2.41 Å) and 1.2 Rh–O (2.10 Å) bonds per nm², for the two new faces together.", "The slab's two sides differ, so its energy and stress are their means, and any pair of numbers is in the order of the terminations.", "The slab is bare and stoichiometric. A learned potential (PET-OMat) chose its cut.", "The remaining notes are on the crystal's structure and ground state.", "In our tests on compounds of Rh, Ir, Pd, Pt or Au with oxygen or a halogen, the gap in r²SCAN was typically 30 to 50% narrower than HSE06's, which may itself be too wide."], "caution": "Some of these results are doubtful; see the notes after them.", "values": {"mean_surface_energy_J_per_m2": null, "ionisation_energy_eV": null, "electron_affinity_eV": null}, "structure": {"cell": {"a": 9.831, "c": 11.695}, "sites": [["Sr", "18e", 0.3714, 0, 0.25], ["La", "6a", 0, 0, 0.25], ["Rh", "6b", 0, 0, 0], ["O", "36f", 0.0263, 0.1853, 0.395]], "relaxed_in": "r²SCAN", "starting_structure": "a guess, made by putting other elements into another crystal's structure, and relaxing or resizing it with learned potentials", "slab": {"atoms": 110, "thickness_A": 20.0, "surface_cell": {"a": 9.64, "b": 9.64, "gamma": 118.7}}}, "ground_state": {"method": "r²SCAN", "program": "dft", "energy_above_hull_meV_per_atom": 0, "magnetic_order": "none"}, "notes_on_the_results": {"notes": ["As cut, the slab has an electric field inside, from a polar cut or from charge that passes between its sides, and it wasn't relaxed. Another termination of this face needn't have one. Such a field tilts a slab's levels, and makes its energy depend on its thickness. So its figures are unreliable, and none is given as a value."], "on_the_method": {"known_error": "None applies, since it gives no value."}}, "run_times": {"this_property": ["The learned potential PET-OMat, first guess at the structure, which DFT may not use (22 atoms): 10 s on 4 vCPUs (Intel Xeon).", "The learned potential PET-OMat, screening and relaxations of candidate slabs, 5 runs: from 53 s (at most 128 atoms, 1 face) to 5.1 min (at most 128 atoms, 12 faces) on 16 vCPUs, summing to 12 min.", "r²SCAN relaxation in a fixed cell, 6 runs (cell with vacuum): from 34 s (66 atoms, 6 k-points, 5 steps) to 3.8 min (132 atoms, 9 k-points, 7 steps) on 16 vCPUs, summing to 10 min.", "r²SCAN single point, 18 runs: from 16 s (44 atoms, 45 k-points) to 9.2 min (110 atoms, 36 k-points, cell with vacuum) on 16 vCPUs (Intel Xeon), summing to 42 min.", "r²SCAN single point, 4 runs (22 atoms): from 16 s (54 k-points) to 69 s (105 k-points) on 4 vCPUs (Intel Xeon), summing to 2.3 min.", "r²SCAN single point with band energies, 3 runs (cell with vacuum): from 2.4 min (110 atoms, 9 k-points, bands at 17 k-points) to 3.4 min (132 atoms, 9 k-points, bands at 14 k-points) on 16 vCPUs (Intel Xeon), summing to 8.6 min.", "r²SCAN single point with band energies, 2 runs (22 atoms, bands at 1 k-point): 16 s (3×3×3 k-mesh) and 19 s (32 k-points) on 4 vCPUs (Intel Xeon).", "HSE06 single point with band energies (22 atoms, 32 k-points, bands at 1 k-point): 45 s on 16 vCPUs (AMD EPYC).", "HSE06 single point, 3 runs (cell with vacuum): from 2.6 min (66 atoms, 4 k-points) to 8.3 min (88 atoms, 4 k-points) on 16 vCPUs (Intel Xeon), summing to 15 min.", "Together these used 24 vCPU-hours.", "These runs were for 6 cuts of its faces together."]}}